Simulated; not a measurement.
{"material": "Pm-3m CoGa(110) on P4/nmm LaCuOSe(100)", "family": "metals on semiconductors and insulators", "design": {"substrate": "LaCuOSe", "film": "CoGa", "fit": 1}, "method": "One abrupt interface between two stoichiometric slabs in vacuum, at 0 K, with the film strained to the substrate. Each crystal was relaxed beforehand in r²SCAN+rVV10 in VASP. The learned potential PET-MAD ranked its faces and endings, and with D3 chose the arrangement, and but for a ferromagnet set the film's thinning and inner displacements and each slab's far face, which DFT holds as they are. r²SCAN+rVV10 in our DFT code (PAW, 480 eV, dipole correction) relaxed up to 6 Å on each side of the interface, and the same atoms of each slab alone, for up to three pairs of endings. The values are those of the pair with the highest work of separation less what its two cuts cost in the potential. Band edges are those of the unstrained bulk crystals in HSE06, plus any spin–orbit shift from r²SCAN in VASP, lined up by the atoms' potentials in each slab's middle, and followed to the interface along any field there.", "check_against_measurements": {"summary": "The barriers were compared with published measurements on 249 pairs, whatever face was measured and with a pair's two barriers related by its measured gap, and were 0.45 eV off for electrons and 0.53 for holes (root mean square), with the largest misses on wide gaps. Their differences between two substrates under one metal beat predicting none, though for electrons only narrowly without the gaps of over 5 eV, but those between two metals on one substrate didn't: they were 0.44 eV off against 0.38, though 70% of those measured at 0.2 eV or more had the right sign. The works were compared with those of 62 pairs, mostly from liquid drops on ceramics or glass and then raised by 28% (the median by which the solid metals' calculated surface energies exceed their liquids' measured surface tensions), and were 0.76 J/m² too high on average, most of all on nitrides, SiC and diamond, and their differences were worse than predicting none (1.04 against 0.54 J/m²). The dipole is unchecked. Where two metals' barriers were calculated to differ by 0.65 eV or more, the measured difference was typically a third of that, so a ranking of metals is the calculation's, and may not hold in real contacts. The 25 electron barriers that were calculated at 0.6 eV or less, with 1.5 eV or more for holes, were 0.5 eV too low on average. About a fifth of the library was added after this comparison: most of its magnets, ordered alloys and semimetals, every crystal of over 24 atoms, and those with Pr, Nd or a noble gas. Eleven electron barriers with those metals, seven of them Cr's, were then 0.77 eV off, or 0.43 without Cr on BN, which was 2.2 eV too low. Three more were stopped unfinished.", "properties": {"electron barrier": {"bar": "missed, with an error in a change of substrate of 0.63 eV, against a bar of 0.40 and 1.31 for predicting no change", "least_change_taken_as_resolved": "0.65 eV"}, "hole barrier": {"bar": "missed, with an error in a change of substrate of 0.80 eV, against a bar of 0.40 and 1.71 for predicting no change", "least_change_taken_as_resolved": "0.8 eV"}}, "failed": {"a barrier's change between two metals on one substrate": "an error of 0.44 eV, against a bar of 0.40 and 0.38 for predicting no change", "work of separation": "an error in a change of 1.04 J/m², against a bar of 0.45 and 0.54 for predicting no change"}}, "known_limit": "Against measurements of liquid metals on crystals with a gap, this method's works of separation did worse than predicting no change. They are those of ideal, clean faces, and can be many times the measured ones, above all on diamond, SiC and nitrides.", "warnings": ["Nothing tests whether the two crystals would react, or whether this interface could be grown. Other faces, endings or oxygen contents can give very different values."], "substrate": {"formula": "LaCuOSe", "space_group": "P4/nmm", "lattice_lengths_A": [4.043, 4.043, 8.748], "face": "(100)", "cells_in_the_ending": 1, "outer_planes_before_relaxing": "LaCuOSe, LaCuOSe at 2.0 Å", "hse06_gap_eV": 2.62, "spin_orbit_coupling_included": true, "bare_ionisation_energy_eV": 4.31, "bare_electron_affinity_eV": 1.68}, "film": {"formula": "CoGa", "space_group": "Pm-3m", "lattice_lengths_A": [2.836, 2.836, 2.836], "face": "(110)", "cells_in_the_ending": 1, "outer_planes_before_relaxing": "CoGa, CoGa at 2.0 Å", "bare_work_function_eV": 5.0}, "fit": "3 cells of CoGa(110) on 1 of LaCuOSe(100), with [1-10] along [010], in 35.4 Å² and 72 atoms; the film is strained by +2.8% and +0.8% in the plane and −1.5% along its normal", "values": {"electron_barrier_eV": 1.22, "hole_barrier_eV": 1.41, "work_of_separation_J_per_m2": 1.35, "shortest_distance_across_A": 2.06, "interface_dipole_eV": 2.1}, "standard_errors": {}, "definitions": {"electron_barrier_eV": "The substrate's conduction edge less the Fermi level.", "hole_barrier_eV": "The Fermi level less the substrate's valence edge.", "work_of_separation_J_per_m2": "The energy to part the interface into two relaxed slabs, with the film still strained.", "shortest_distance_across_A": "The shortest distance between an atom of the substrate and one of the film.", "interface_dipole_eV": "How far joining raises the film's levels against the substrate's, from where a common vacuum level puts them."}, "search": ["the learned potential PET-MAD, with D3's dispersion, relaxed 32 placings, and has a work of separation of 1.48 J/m² for this one", "LaCuOSe ends, before relaxing and in one cell of its face, in LaCuOSe, LaCuOSe at 2.0 Å", "CoGa ends, before relaxing and in one cell of its face, in CoGa, CoGa at 2.0 Å"], "other_endings": [], "bonding": "shortest distance across 2.06 Å (Ga–O, the film's atom first); contacts within 1.17 times their covalent radii and 0.7 Å of both atoms' shortest: Ga–O 2.8 per nm² at 2.06 Å, Ga–Cu 5.7 per nm² at 2.48–2.55 Å, Co–Se 5.7 per nm² at 2.49–2.58 Å, Co–La 2.8 per nm² at 2.65 Å, Co–Cu 5.7 per nm² at 2.72–2.73 Å", "structure": {"cell_A": [[4.043, 0.0, 0.0], [0.0, 8.748, 0.0], [0.0, 0.0, 43.2]], "symbols": "La Cu O Se La Cu O Se La Cu O Se La Cu O Se La Cu O Se La Cu O Se La Cu O Se La Cu O Se La Cu O Se Co Ga Co Ga Co Ga Co Ga Co Ga Co Ga Co Ga Co Ga Co Ga Co Ga Co Ga Co Ga Co Ga Co Ga Co Ga Co Ga Co Ga Co Ga", "substrate_atoms": 36, "positions_from_the_learned_potential_A": [[2.02, 2.94, 7.61], [0.01, 8.45, 7.96], [0.0, 3.96, 7.43], [2.03, 7.38, 7.36], [0.0, 5.52, 9.29], [2.03, 8.58, 9.55], [2.02, 4.32, 9.39], [0.01, 1.45, 9.6], [2.02, 3.16, 11.52], [0.0, 8.65, 11.54], [0.0, 4.39, 11.44], [2.02, 7.19, 11.52], [0.0, 5.61, 13.51], [2.02, 0.0, 13.51], [2.02, 4.37, 13.51], [0.0, 1.47, 13.51], [2.02, 3.14, 15.53], [0.0, 0.0, 15.53], [0.0, 4.37, 15.53], [2.02, 7.28, 15.53], [0.0, 5.61, 17.55], [2.02, 0.0, 17.55], [2.02, 4.37, 17.55], [0.0, 1.47, 17.55], [2.02, 3.15, 19.53], [0.0, 8.71, 19.49], [4.04, 4.37, 19.56], [2.02, 7.23, 19.57], [4.04, 5.6, 21.63], [2.01, 8.73, 21.47], [2.02, 4.4, 21.54], [4.03, 1.33, 21.63], [2.01, 3.01, 23.43], [0.0, 0.06, 23.84], [4.04, 4.21, 23.54], [2.02, 7.26, 23.71], [4.04, 5.93, 35.58], [2.02, 7.38, 35.84], [2.02, 5.93, 33.68], [4.04, 7.38, 33.71], [4.04, 5.93, 31.73], [2.02, 7.38, 31.75], [2.02, 5.94, 29.79], [4.04, 7.38, 29.78], [4.04, 5.91, 27.85], [2.02, 7.4, 27.81], [2.01, 5.96, 25.88], [4.04, 7.33, 25.91], [4.04, 0.09, 35.58], [2.02, 1.55, 35.84], [2.02, 0.09, 33.68], [4.04, 1.55, 33.71], [4.04, 0.09, 31.73], [2.02, 1.55, 31.75], [2.02, 0.09, 29.78], [4.04, 1.56, 29.77], [4.04, 0.1, 27.82], [2.02, 1.5, 27.8], [2.01, 0.03, 25.72], [4.04, 1.58, 25.79], [4.04, 3.01, 35.58], [2.02, 4.47, 35.84], [2.02, 3.01, 33.68], [4.04, 4.47, 33.71], [4.04, 3.01, 31.73], [2.02, 4.47, 31.75], [2.02, 3.0, 29.78], [4.04, 4.46, 29.77], [4.04, 3.01, 27.81], [2.02, 4.51, 27.84], [2.02, 3.04, 26.04], [4.04, 4.51, 25.56]], "relaxed_positions_A": [[2.02, 2.94, 7.61], [0.01, 8.45, 7.96], [0.0, 3.96, 7.43], [2.03, 7.38, 7.36], [0.0, 5.52, 9.29], [2.03, 8.58, 9.55], [2.02, 4.32, 9.39], [0.01, 1.45, 9.6], [2.02, 3.16, 11.52], [0.0, 8.65, 11.54], [0.0, 4.39, 11.44], [2.02, 7.19, 11.52], [0.0, 5.61, 13.51], [2.02, 0.0, 13.51], [2.02, 4.37, 13.51], [0.0, 1.47, 13.51], [2.02, 3.14, 15.53], [0.0, 0.0, 15.53], [0.0, 4.37, 15.53], [2.02, 7.28, 15.53], [0.0, 5.61, 17.55], [2.02, 0.0, 17.55], [2.02, 4.37, 17.55], [0.0, 1.47, 17.55], [2.02, 3.17, 19.56], [0.0, 8.72, 19.51], [4.04, 4.38, 19.58], [2.02, 7.24, 19.55], [4.04, 5.63, 21.65], [2.02, 8.72, 21.47], [2.02, 4.44, 21.55], [4.04, 1.34, 21.62], [2.02, 3.01, 23.44], [-0.0, 0.06, 23.9], [4.04, 4.24, 23.55], [2.02, 7.3, 23.7], [4.04, 5.92, 35.65], [2.02, 7.37, 35.92], [2.02, 5.92, 33.75], [4.04, 7.37, 33.79], [4.04, 5.92, 31.81], [2.02, 7.38, 31.83], [2.02, 5.93, 29.85], [4.04, 7.38, 29.84], [4.04, 5.9, 27.91], [2.02, 7.39, 27.85], [2.02, 5.95, 25.91], [4.04, 7.31, 25.96], [4.04, 0.08, 35.65], [2.02, 1.54, 35.92], [2.02, 0.08, 33.75], [4.04, 1.54, 33.79], [4.04, 0.08, 31.81], [2.02, 1.54, 31.83], [2.02, 0.08, 29.83], [4.04, 1.55, 29.84], [4.04, 0.09, 27.86], [2.02, 1.5, 27.84], [2.02, -0.0, 25.73], [4.04, 1.61, 25.83], [4.04, 3.0, 35.65], [2.02, 4.46, 35.92], [2.02, 3.0, 33.75], [4.04, 4.46, 33.79], [4.04, 3.0, 31.81], [2.02, 4.46, 31.83], [2.02, 3.0, 29.84], [4.04, 4.45, 29.85], [4.04, 2.99, 27.89], [2.02, 4.5, 27.88], [2.02, 3.04, 26.09], [4.04, 4.46, 25.59]], "largest_force_eV_per_A": 0.057}, "run_times": ["structure search with the learned potential PET-MAD and D3 (72 atoms): 105 s on 16 vCPUs (AMD EPYC).", "r²SCAN+rVV10 potentials and edges of a bulk crystal in our DFT code (8 atoms): 5 s on 16 vCPUs (AMD EPYC).", "HSE06 band edges of a bulk crystal in our DFT code (8 atoms): 14 s on 16 vCPUs (Intel Xeon).", "r²SCAN+rVV10 relaxation of a slab in our DFT code, 3 runs (36 to 72 atoms): 25 to 230 s each on 16 vCPUs (AMD EPYC, Intel Xeon).", "r²SCAN+rVV10 single point of a slab in our DFT code, 3 runs (36 to 72 atoms): 24 to 218 s each on 16 vCPUs (AMD EPYC, Intel Xeon)."]}